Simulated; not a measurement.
{"material": "R-3c LaCuO₃(11-20) on Fd-3m Gd₂Sn₂O₇(110)", "family": "metals on semiconductors and insulators", "design": {"substrate": "Gd2Sn2O7", "film": "LaCuO3", "fit": 1}, "method": "One abrupt interface between two stoichiometric slabs in vacuum, at 0 K, with the film strained to the substrate. Indices are on the axes of each space group's standard setting. Each crystal was relaxed beforehand in r²SCAN+rVV10 in VASP. The learned potential PET-MAD ranked its faces and endings, and with D3 chose the arrangement, and but for magnetic metals and some other magnets set the film's thinning and inner displacements and each slab's far face, which DFT holds as they are. r²SCAN+rVV10 in our DFT code (PAW, 480 eV, dipole correction) relaxed up to 6 Å on each side of the interface, and the same atoms of each slab alone, for up to three pairs of endings. The values are those of the pair with the highest work of separation less the cost of its two cuts, which is the potential's less what the bare slabs gain in DFT. Band edges are those of the unstrained bulk crystals in HSE06, plus any spin–orbit shift from r²SCAN in VASP, lined up by the atoms' potentials in each slab's middle, and followed to the interface along any field there.", "check_against_measurements": {"summary": "The barriers were compared with published measurements on 249 pairs, whatever face was measured and with a pair's two barriers related by its measured gap, and were 0.45 eV off for electrons and 0.53 for holes (root mean square), with the largest misses on wide gaps. Their differences between two substrates under one metal beat predicting none, though for electrons only narrowly without the gaps of over 5 eV, but those between two metals on one substrate didn't: they were 0.44 eV off against 0.38, though 70% of those measured at 0.2 eV or more had the right sign. The works were compared with those of 62 pairs, mostly from liquid drops on ceramics or glass and then raised by 28% (the median by which the solid metals' calculated surface energies exceed their liquids' measured surface tensions), and were 0.76 J/m² too high on average, most of all on nitrides, SiC and diamond, and their differences were worse than predicting none (1.04 against 0.54 J/m²). The dipole is unchecked. Where two metals' barriers were calculated to differ by 0.65 eV or more, the measured difference was typically a third of that, so a ranking of metals is the calculation's, and may not hold in real contacts. The 25 electron barriers that were calculated at 0.6 eV or less, with 1.5 eV or more for holes, were 0.5 eV too low on average. About a fifth of the library was added after this comparison: most of its magnets, ordered alloys and semimetals, every crystal of over 24 atoms, and those with Pr, Nd or a noble gas. Eleven electron barriers with those metals, seven of them Cr's, were then 0.77 eV off, or 0.43 without Cr on BN, which was 2.2 eV too low. Three more were stopped unfinished.", "properties": {"electron barrier": {"bar": "missed, with an error in a change of substrate of 0.63 eV, against a bar of 0.40 and 1.31 for predicting no change", "least_change_taken_as_resolved": "0.65 eV"}, "hole barrier": {"bar": "missed, with an error in a change of substrate of 0.80 eV, against a bar of 0.40 and 1.71 for predicting no change", "least_change_taken_as_resolved": "0.8 eV"}}, "failed": {"a barrier's change between two metals on one substrate": "an error of 0.44 eV, against a bar of 0.40 and 0.38 for predicting no change", "work of separation": "an error in a change of 1.04 J/m², against a bar of 0.45 and 0.54 for predicting no change"}}, "known_limit": "Against measurements of liquid metals on crystals with a gap, this method's works of separation did worse than predicting no change. They are those of ideal, clean faces, and can be many times the measured ones, above all on diamond, SiC and nitrides. Where our DFT code holds a lanthanide's 4f shell in the core, it uses pslibrary's PAW files with an added f projector. That projector was set by agreement with VASP, so a repeat in VASP isn't wholly independent.", "warnings": ["The 4f electrons of Gd are held in the core, as for a trivalent atom, by pslibrary's PAW files with an added f projector that was set by agreement with VASP.", "Nothing tests how far the two crystals would react in time, or whether this interface could be grown. Other faces, endings or oxygen contents can give very different values."], "caution": "Some of these results are doubtful; see the notes after them.", "substrate": {"formula": "Gd2Sn2O7", "space_group": "Fd-3m", "lattice_lengths_A": [10.43, 10.43, 10.43], "face": "(110)", "cells_in_the_ending": 1, "outer_planes_before_relaxing": "GdSnO₂, O₂ at 0.6 Å, Gd₂Sn₂O₆ at 2.1 Å (the cut goes through a plane of Gd₂Sn₂O₄, and leaves it partly filled, with GdSnO₂)", "on_the_relaxed_bare_face": "each element's outermost atom lies at a depth of 0.0 Å for O, 0.3 Å for Sn and 0.3 Å for Gd", "hse06_gap_eV": 4.56, "r2scan_rvv10_gap_without_spin_orbit_coupling_eV": 3.6, "spin_orbit_coupling_included": true, "bare_ionisation_energy_eV": 7.09, "bare_electron_affinity_eV": 2.53}, "film": {"formula": "LaCuO3", "space_group": "R-3c", "lattice_lengths_A": [5.47, 5.47, 13.144], "face": "(11-20)", "cells_in_the_ending": 1, "outer_planes_before_relaxing": "O₂, La₂Cu₂O at 1.4 Å, O at 1.8 Å, O₄ at 2.9 Å (the cut goes through a plane of O₄, and leaves it partly filled, with O₂)", "on_the_relaxed_bare_face": "each element's outermost atom lies at a depth of 0.0 Å for O, 1.0 Å for La and 1.0 Å for Cu", "note": "The lattice lengths are the unstrained crystal's, and the bare levels the strained film's.", "bare_work_function_eV": 6.27}, "fit": "2 cells of LaCuO₃(11-20) on 1 of Gd₂Sn₂O₇(110), with [2-201] along [1-10], in 76.9 Å² and 210 atoms; the film is strained by −2.8% and −4.7% in the plane and +3.7% along its normal", "values": {"electron_barrier_eV": 3.44, "hole_barrier_eV": 1.12, "work_of_separation_J_per_m2": 1.04, "shortest_distance_across_A": 2.02, "interface_dipole_eV": 0.3}, "standard_errors": {}, "definitions": {"electron_barrier_eV": "The substrate's conduction edge less the Fermi level.", "hole_barrier_eV": "The Fermi level less the substrate's valence edge.", "work_of_separation_J_per_m2": "The energy to part the interface into two relaxed slabs, with the film still strained.", "shortest_distance_across_A": "The shortest distance between an atom of the substrate and one of the film.", "interface_dipole_eV": "How far joining raises the film's levels against the substrate's, from where a common vacuum level puts them."}, "search": ["the learned potential PET-MAD, with D3's dispersion, relaxed 30 placings of 2 pairs of endings, and has a work of separation of 1.10 J/m² for this one", "Gd₂Sn₂O₇ ends, before relaxing and in one cell of its face, in GdSnO₂, O₂ at 0.6 Å, Gd₂Sn₂O₆ at 2.1 Å (the cut goes through a plane of Gd₂Sn₂O₄, and leaves it partly filled, with GdSnO₂)", "LaCuO₃ ends, before relaxing and in one cell of its face, in O₂, La₂Cu₂O at 1.4 Å, O at 1.8 Å, O₄ at 2.9 Å (the cut goes through a plane of O₄, and leaves it partly filled, with O₂)", "the potential has no spin, and was given Y in place of Gd"], "other_endings": ["in the same DFT with LaCuO₃ ending in O₂, La₂Cu₂O at 1.2 Å, O at 1.5 Å, O₄ at 2.6 Å (the cut goes through a plane of O₄, and leaves it partly filled, with O₂), which ranks 0.08 J/m² behind: electron barrier 3.36 eV, hole barrier 1.20 eV, dipole +0.48 eV and work of separation 0.86 J/m², with a bare work function of 6.37 eV for LaCuO₃ and O–Sn nearest across (its joined cell's furthest atom, of O, moved 0.63 Å)"], "bonding": "shortest distance across 2.02 Å (O–Sn, the film's atom first); contacts within 1.17 times their covalent radii and 0.7 Å of both atoms' shortest: O–Sn 1.3 per nm² at 2.02 Å, O–Gd 1.3 per nm² at 2.21 Å, La–O 2.6 per nm² at 2.46–2.63 Å", "structure": {"cell_A": [[7.375, 0.0, 0.0], [0.0, 10.43, 0.0], [0.0, 0.0, 48.0]], "symbols": "O O Gd Sn O O Gd Gd Sn Sn O O O O O O O O O O Gd Gd Sn Sn O O O O Gd Gd Sn Sn O O O O O O O O O O Gd Gd Sn Sn O O O O Gd Gd Sn Sn O O O O O O O O O O Gd Gd Sn Sn O O O O Gd Gd Sn Sn O O O O O O O O O O Gd Gd Sn Sn O O O O Gd Gd Sn Sn O O O O O O O O Gd Sn O O O O O La La Cu Cu O O O O O O La La Cu Cu O O O O O O La La Cu Cu O O O O O O La La Cu Cu O O O O O O La La Cu Cu O O O O O O La La Cu Cu O O O O O O La La Cu Cu O O O O O O La La Cu Cu O O O O O O La La Cu Cu O O O O O O La La Cu Cu O O O", "substrate_atoms": 110, "positions_from_the_learned_potential_A": [[5.66, 2.61, 7.03], [1.72, 2.61, 7.03], [3.69, 3.91, 7.33], [7.37, 3.71, 7.29], [1.5, 5.18, 7.45], [5.88, 5.18, 7.45], [1.85, 1.31, 9.05], [5.52, 1.32, 9.05], [1.76, 6.42, 9.02], [5.62, 6.42, 9.02], [3.69, 2.79, 9.1], [7.37, 0.16, 9.14], [7.37, 7.39, 8.99], [3.69, 5.89, 8.68], [7.37, 2.98, 9.13], [3.69, 10.33, 8.97], [1.62, 5.19, 10.61], [2.15, 7.84, 10.44], [5.23, 7.84, 10.44], [5.76, 5.19, 10.61], [7.37, 9.18, 10.76], [3.69, 3.81, 11.0], [0.0, 3.9, 10.9], [3.69, 9.18, 10.71], [5.79, 2.62, 11.17], [5.26, 10.4, 11.17], [2.11, 10.4, 11.17], [1.59, 2.62, 11.17], [5.53, 6.52, 12.69], [1.84, 6.52, 12.69], [5.53, 1.3, 12.69], [1.84, 1.3, 12.69], [0.0, 7.82, 12.69], [3.69, 5.21, 12.69], [3.69, 2.21, 12.69], [0.0, 0.4, 12.69], [3.69, 8.22, 12.69], [0.0, 4.82, 12.69], [5.25, 0.0, 14.26], [5.81, 2.61, 14.26], [1.56, 2.61, 14.26], [2.12, 0.0, 14.26], [3.69, 3.91, 14.54], [0.0, 9.13, 14.54], [3.69, 9.13, 14.54], [0.0, 3.91, 14.54], [2.12, 7.82, 14.82], [1.56, 5.21, 14.82], [5.81, 5.21, 14.82], [5.25, 7.82, 14.82], [1.84, 1.3, 16.38], [5.53, 1.3, 16.38], [1.84, 6.52, 16.38], [5.53, 6.52, 16.38], [3.69, 2.61, 16.38], [0.0, 0.0, 16.38], [0.0, 7.43, 16.38], [3.69, 5.61, 16.38], [0.0, 3.0, 16.38], [3.69, 10.03, 16.38], [1.56, 5.21, 17.94], [2.12, 7.82, 17.94], [5.25, 7.82, 17.94], [5.81, 5.21, 17.94], [0.0, 9.13, 18.22], [3.69, 3.91, 18.22], [0.0, 3.91, 18.22], [3.69, 9.13, 18.22], [5.81, 2.61, 18.5], [5.25, 0.0, 18.5], [2.12, 0.0, 18.5], [1.56, 2.61, 18.5], [5.51, 6.59, 20.07], [1.86, 6.59, 20.07], [5.55, 1.28, 20.05], [1.83, 1.28, 20.05], [7.37, 7.84, 20.07], [3.68, 5.25, 19.99], [3.69, 2.2, 20.0], [7.37, 0.39, 20.0], [3.69, 8.25, 20.12], [0.01, 4.86, 20.05], [5.27, 10.41, 21.58], [5.8, 2.63, 21.55], [1.57, 2.63, 21.55], [2.1, 10.4, 21.57], [3.69, 3.78, 21.69], [0.0, 9.2, 22.03], [3.69, 9.22, 22.07], [7.37, 3.92, 21.84], [2.14, 7.86, 22.3], [1.65, 5.2, 22.13], [5.72, 5.21, 22.1], [5.25, 7.87, 22.29], [1.86, 1.36, 23.73], [5.51, 1.36, 23.74], [1.77, 6.45, 23.72], [5.63, 6.45, 23.69], [3.69, 2.83, 23.61], [7.37, 0.2, 23.61], [0.01, 7.42, 23.75], [3.7, 6.11, 24.17], [7.37, 3.03, 23.63], [3.69, 10.36, 23.78], [1.54, 5.16, 25.24], [5.9, 5.14, 25.17], [3.73, 4.07, 25.4], [0.03, 3.73, 25.51], [5.65, 2.53, 25.78], [1.67, 2.42, 25.76], [3.71, 3.6, 40.97], [7.24, 3.59, 40.95], [1.78, 5.42, 40.43], [1.79, 2.7, 40.0], [5.47, 2.68, 39.85], [3.58, 5.16, 39.94], [7.36, 5.17, 39.94], [5.47, 5.32, 39.67], [0.16, 1.31, 38.66], [3.41, 3.91, 38.31], [3.41, 1.26, 38.61], [0.12, 3.95, 38.26], [5.46, 2.58, 37.4], [5.46, 5.2, 37.13], [1.78, 5.22, 37.04], [7.31, 2.56, 37.05], [3.62, 2.58, 37.03], [1.78, 2.54, 36.69], [3.84, 3.95, 35.64], [7.07, 1.22, 35.74], [7.11, 3.83, 35.58], [3.85, 1.36, 35.58], [1.79, 5.21, 34.58], [1.79, 2.6, 34.26], [5.48, 2.6, 34.2], [3.63, 5.2, 34.23], [7.32, 5.2, 34.23], [5.48, 5.21, 33.88], [0.19, 1.29, 32.78], [3.44, 3.85, 32.91], [3.38, 1.23, 32.71], [0.15, 3.9, 32.85], [5.47, 2.51, 31.76], [5.48, 5.2, 31.44], [1.78, 5.17, 31.36], [7.32, 2.57, 31.4], [3.63, 2.56, 31.4], [1.79, 2.58, 31.02], [3.84, 3.94, 30.2], [7.13, 1.31, 29.69], [7.1, 3.91, 30.15], [3.84, 1.33, 29.66], [1.79, 5.35, 28.88], [1.81, 2.58, 28.54], [5.49, 2.62, 28.36], [3.68, 5.22, 28.65], [7.27, 5.25, 28.63], [5.48, 0.12, 27.99], [3.54, 3.74, 27.52], [0.06, 3.8, 27.51], [3.71, 8.81, 40.97], [7.24, 8.81, 40.95], [1.78, 0.2, 40.43], [1.79, 7.92, 40.0], [5.47, 7.89, 39.85], [3.58, 10.38, 39.94], [7.36, 10.38, 39.94], [5.47, 0.1, 39.67], [0.16, 6.53, 38.66], [3.41, 9.12, 38.31], [3.41, 6.48, 38.61], [0.12, 9.17, 38.26], [5.46, 7.8, 37.4], [5.46, 10.41, 37.13], [1.78, 0.0, 37.04], [7.31, 7.78, 37.05], [3.62, 7.79, 37.03], [1.78, 7.75, 36.69], [3.84, 9.16, 35.64], [7.07, 6.44, 35.74], [7.11, 9.05, 35.58], [3.85, 6.58, 35.58], [1.79, 10.42, 34.58], [1.79, 7.81, 34.26], [5.48, 7.81, 34.2], [3.63, 10.42, 34.23], [7.32, 10.42, 34.23], [5.48, 10.42, 33.88], [0.19, 6.52, 32.81], [3.42, 9.07, 32.91], [3.39, 6.45, 32.74], [0.16, 9.12, 32.85], [5.48, 7.77, 31.79], [5.48, 0.01, 31.42], [1.78, 10.4, 31.32], [7.32, 7.81, 31.44], [3.63, 7.8, 31.44], [1.79, 7.82, 31.07], [3.83, 9.18, 30.21], [7.08, 6.53, 29.93], [7.12, 9.16, 30.18], [3.87, 6.54, 29.9], [1.79, 0.06, 28.77], [1.79, 7.87, 28.61], [5.48, 7.92, 28.47], [3.68, 10.35, 28.47], [7.28, 10.35, 28.47], [5.47, 5.44, 28.12], [3.55, 8.75, 27.5], [0.03, 8.76, 27.49]], "relaxed_positions_A": [[5.66, 2.61, 7.03], [1.72, 2.61, 7.03], [3.69, 3.91, 7.33], [7.37, 3.71, 7.29], [1.5, 5.18, 7.45], [5.88, 5.18, 7.45], [1.85, 1.31, 9.05], [5.52, 1.32, 9.05], [1.76, 6.42, 9.02], [5.62, 6.42, 9.02], [3.69, 2.79, 9.1], [7.37, 0.16, 9.14], [7.37, 7.39, 8.99], [3.69, 5.89, 8.68], [7.37, 2.98, 9.13], [3.69, 10.33, 8.97], [1.62, 5.19, 10.61], [2.15, 7.84, 10.44], [5.23, 7.84, 10.44], [5.76, 5.19, 10.61], [7.37, 9.18, 10.76], [3.69, 3.81, 11.0], [0.0, 3.9, 10.9], [3.69, 9.18, 10.71], [5.79, 2.62, 11.17], [5.26, 10.4, 11.17], [2.11, 10.4, 11.17], [1.59, 2.62, 11.17], [5.53, 6.52, 12.69], [1.84, 6.52, 12.69], [5.53, 1.3, 12.69], [1.84, 1.3, 12.69], [0.0, 7.82, 12.69], [3.69, 5.21, 12.69], [3.69, 2.21, 12.69], [0.0, 0.4, 12.69], [3.69, 8.22, 12.69], [0.0, 4.82, 12.69], [5.25, 0.0, 14.26], [5.81, 2.61, 14.26], [1.56, 2.61, 14.26], [2.12, 0.0, 14.26], [3.69, 3.91, 14.54], [0.0, 9.13, 14.54], [3.69, 9.13, 14.54], [0.0, 3.91, 14.54], [2.12, 7.82, 14.82], [1.56, 5.21, 14.82], [5.81, 5.21, 14.82], [5.25, 7.82, 14.82], [1.84, 1.3, 16.38], [5.53, 1.3, 16.38], [1.84, 6.52, 16.38], [5.53, 6.52, 16.38], [3.69, 2.61, 16.38], [0.0, 0.0, 16.38], [0.0, 7.43, 16.38], [3.69, 5.61, 16.38], [0.0, 3.0, 16.38], [3.69, 10.03, 16.38], [1.56, 5.21, 17.94], [2.12, 7.82, 17.94], [5.25, 7.82, 17.94], [5.81, 5.21, 17.94], [0.0, 9.13, 18.22], [3.69, 3.91, 18.22], [0.0, 3.91, 18.22], [3.69, 9.13, 18.22], [5.81, 2.61, 18.5], [5.25, 0.0, 18.5], [2.12, 0.0, 18.5], [1.56, 2.61, 18.5], [5.51, 6.59, 20.06], [1.87, 6.59, 20.07], [5.55, 1.27, 20.05], [1.82, 1.27, 20.05], [7.38, 7.84, 20.1], [3.69, 5.25, 20.02], [3.69, 2.17, 20.03], [7.37, 0.39, 20.03], [3.69, 8.26, 20.13], [0.01, 4.85, 20.07], [5.26, 10.42, 21.6], [5.81, 2.62, 21.58], [1.56, 2.61, 21.57], [2.11, 10.41, 21.6], [3.68, 3.75, 21.7], [0.01, 9.2, 22.03], [3.69, 9.21, 22.07], [7.38, 3.91, 21.87], [2.15, 7.86, 22.31], [1.66, 5.19, 22.18], [5.72, 5.2, 22.16], [5.26, 7.88, 22.29], [1.86, 1.33, 23.79], [5.5, 1.33, 23.76], [1.79, 6.47, 23.73], [5.63, 6.49, 23.7], [3.67, 2.83, 23.69], [7.36, 0.17, 23.68], [0.03, 7.42, 23.79], [3.72, 6.24, 24.28], [7.38, 3.03, 23.67], [3.69, 10.33, 23.81], [1.56, 5.15, 25.24], [5.92, 5.17, 25.17], [3.78, 4.16, 25.42], [0.04, 3.76, 25.52], [5.65, 2.57, 25.85], [1.59, 2.39, 25.9], [3.68, 3.62, 41.04], [7.21, 3.62, 41.02], [1.76, 5.44, 40.5], [1.76, 2.72, 40.07], [5.44, 2.7, 39.91], [3.55, 5.18, 40.0], [7.33, 5.19, 40.01], [5.44, 5.34, 39.74], [0.13, 1.33, 38.73], [3.39, 3.93, 38.37], [3.38, 1.29, 38.68], [0.1, 3.97, 38.33], [5.44, 2.6, 37.46], [5.43, 5.22, 37.2], [1.75, 5.24, 37.1], [7.28, 2.59, 37.12], [3.59, 2.6, 37.1], [1.75, 2.56, 36.76], [3.82, 3.97, 35.71], [7.04, 1.24, 35.81], [7.08, 3.85, 35.64], [3.82, 1.38, 35.64], [1.76, 5.23, 34.65], [1.76, 2.62, 34.33], [5.45, 2.62, 34.27], [3.61, 5.23, 34.3], [7.29, 5.23, 34.3], [5.45, 5.23, 33.95], [0.17, 1.31, 32.81], [3.42, 3.87, 33.0], [3.35, 1.25, 32.75], [0.11, 3.93, 32.93], [5.45, 2.51, 31.82], [5.45, 5.21, 31.5], [1.76, 5.18, 31.39], [7.29, 2.58, 31.44], [3.6, 2.57, 31.44], [1.76, 2.6, 31.05], [3.8, 3.94, 30.26], [7.1, 1.29, 29.69], [7.06, 3.9, 30.19], [3.81, 1.33, 29.64], [1.76, 5.36, 28.92], [1.77, 2.57, 28.51], [5.48, 2.59, 28.31], [3.67, 5.21, 28.68], [7.23, 5.25, 28.67], [5.45, 0.09, 27.97], [3.52, 3.76, 27.57], [0.04, 3.86, 27.54], [3.68, 8.84, 41.04], [7.21, 8.83, 41.02], [1.76, 0.23, 40.5], [1.76, 7.94, 40.07], [5.44, 7.91, 39.91], [3.55, 10.4, 40.0], [7.33, 10.41, 40.01], [5.44, 0.12, 39.74], [0.13, 6.55, 38.73], [3.39, 9.15, 38.37], [3.38, 6.5, 38.68], [0.1, 9.19, 38.33], [5.44, 7.82, 37.46], [5.43, 10.43, 37.2], [1.75, 0.02, 37.1], [7.28, 7.8, 37.12], [3.59, 7.81, 37.1], [1.75, 7.77, 36.76], [3.82, 9.18, 35.71], [7.04, 6.46, 35.81], [7.08, 9.07, 35.64], [3.82, 6.6, 35.64], [1.76, 10.45, 34.65], [1.76, 7.84, 34.33], [5.45, 7.83, 34.27], [3.61, 10.44, 34.3], [7.29, 10.44, 34.3], [5.45, 10.44, 33.95], [0.16, 6.54, 32.87], [3.41, 9.1, 32.98], [3.35, 6.47, 32.8], [0.12, 9.15, 32.91], [5.45, 7.79, 31.85], [5.45, 0.01, 31.48], [1.75, 10.41, 31.35], [7.29, 7.82, 31.49], [3.61, 7.81, 31.49], [1.76, 7.84, 31.12], [3.8, 9.18, 30.25], [7.04, 6.52, 29.96], [7.09, 9.16, 30.22], [3.85, 6.54, 29.92], [1.77, 0.04, 28.8], [1.76, 7.86, 28.67], [5.45, 7.92, 28.49], [3.65, 10.34, 28.48], [7.25, 10.33, 28.49], [5.44, 5.46, 28.1], [3.52, 8.77, 27.52], [0.01, 8.77, 27.51]], "largest_force_eV_per_A": 0.014}, "notes_on_the_results": {"warnings": ["Gd₂Sn₂O₇'s bare levels, and so the dipole, are those of its partly filled plane, and may be far from a real surface's. So may the line-up, where the crystals hardly bond."]}, "run_times": ["structure search with the learned potential PET-MAD and D3 (210 atoms): 649 s on 16 vCPUs (Intel Xeon).", "r²SCAN+rVV10 potentials and edges of a bulk crystal in our DFT code (22 atoms): 8 s on 16 vCPUs (AMD EPYC).", "HSE06 band edges of a bulk crystal in our DFT code (22 atoms): 67 s on 60 vCPUs (AMD EPYC).", "r²SCAN+rVV10 relaxation of a slab in our DFT code, 7 runs (110 to 210 atoms): 518 to 7,129 s each on 16 vCPUs (AMD EPYC, Intel Xeon).", "r²SCAN+rVV10 single point of a slab in our DFT code, 2 runs (210 atoms): 1,344 to 1,369 s each on 60 vCPUs (AMD EPYC).", "r²SCAN+rVV10 single point of a slab in our DFT code (110 atoms): 408 s on 16 vCPUs (Intel Xeon).", "r²SCAN+rVV10 relaxation of a slab in our DFT code, 2 runs (100 atoms): 71 to 166 s each on 16 vCPUs (AMD EPYC, Intel Xeon).", "r²SCAN+rVV10 single point of a slab in our DFT code, 2 runs (100 atoms): 58 to 118 s each on 16 vCPUs (AMD EPYC, Intel Xeon)."]}